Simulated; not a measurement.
{"formula": "Y2Ru3IrGe4", "space_group": "P-4m2", "property": "orbital make-up of the electronic states", "method": {"name": "r²SCAN, with Löwdin's projections of the states", "program": "our DFT code", "known_error": "In our tests on 61 crystals, our DFT code and VASP agreed within 0.05 eV on a centre and 1 point on a share nine times in ten, but another choice of orbitals often changes a share by 10 to 60% of itself, and typically moves a centre by 0.1 eV, or by 0.3 for an early metal's d and 0.7 for a metal's p."}, "notes": ["Our DFT code projects the states on free atoms' orbitals, made orthogonal by Löwdin's method, and our own script averages over energy, so counts and shares are approximate.", "A shell's centre is the mean energy of the middle 80% of its filled states, over all its element's atoms, and its marks are the means around their 10% and 90% points. Its count includes its share of the bonds, so a formally empty shell has one too.", "Energies are from the Fermi level, and states are counted down to −12 eV, or −17 for Y 4d, Ge 4s and Ge 4p. A shell may have gaps between its marks, so its centre is a mean and needn't be a level. Weight in a distant band can pull a mark far out, and the centre too.", "Densities of states are of both spins, and are converged to about 5%, except beside narrow peaks and in dips. Those at the Fermi level are averaged over about 0.1 eV, so beside a steep edge they take in its tail.", "The rest of the states lies in shells that aren't named, such as most elements' outer s, or in no orbital, as between the atoms. Most metals' empty p shells aren't projected on, so their neighbours' counts and shares take in part of that weight.", "The d shell of Y is wide enough to take in part of the neighbours' states, so its weight in the filled states and at the Fermi level can be too high.", "These states are calculated without spin–orbit coupling, which would split Ir 5d."], "structure": {"cell": {"a": 4.216, "c": 9.902}, "sites": [["Y", "2g", 0, 0.5, 0.2468], ["Ru", "1a", 0, 0, 0], ["Ru", "1b", 0.5, 0.5, 0], ["Ru", "1c", 0.5, 0.5, 0.5], ["Ir", "1d", 0, 0, 0.5], ["Ge", "2g", 0, 0.5, 0.6238], ["Ge", "2g", 0, 0.5, 0.8809]], "relaxed_in": "r²SCAN", "starting_structure": "a guess, made by putting other elements into another crystal's structure, and relaxing or resizing it with learned potentials"}, "values": {"filled_shells": {"Y 4d": {"electrons_per_atom": 1.9, "centre_eV": -2.71, "lower_mark_eV": -7.9, "upper_mark_eV": -0.4}, "Ru 4d": {"electrons_per_atom": 7.5, "centre_eV": -2.32, "lower_mark_eV": -4.9, "upper_mark_eV": -0.7}, "Ir 5d": {"electrons_per_atom": 8.1, "centre_eV": -3.23, "lower_mark_eV": -5.5, "upper_mark_eV": -1.3}, "Ge 4s": {"electrons_per_atom": 1.3, "centre_eV": -9.56, "lower_mark_eV": -11.0, "upper_mark_eV": -5.2}, "Ge 4p": {"electrons_per_atom": 2.8, "centre_eV": -3.81, "lower_mark_eV": -6.4, "upper_mark_eV": -1.4}}, "states_at_the_fermi_level_per_eV_per_atom": 0.41, "mean_states_per_eV_per_atom_in_ranges_from_the_fermi_level": {"−1.5 to 0 eV": 0.77, "−0.3 to 0 eV": 0.46, "0 to 0.3 eV": 0.35, "0 to 1.5 eV": 0.42}, "shares_at_the_fermi_level_percent": {"Ru 4d": 40, "Y 4d": 28, "Ge 4p": 14, "Ir 5d": 6, "Ge 4s": 3, "the rest": 9}, "states_at_the_fermi_level_per_eV_per_atom_of_its_element": {"Y 4d": 0.58, "Ru 4d": 0.54, "Ir 5d": 0.25, "Ge 4s": 0.027, "Ge 4p": 0.15}}, "ground_state": {"method": "r²SCAN", "program": "our DFT code", "energy_above_hull_meV_per_atom": 0, "magnetic_order": "none"}, "notes_on_the_results": {"notes": ["Within 1.5 eV of the Fermi level the density of states, per eV and atom and averaged over about 0.1 eV, is highest (1.22) at −1.25 eV. Within 1.5 eV of the Fermi level it is lowest (0.26) at +0.70 eV."]}, "run_times": {"this_property": ["Our DFT code, r²SCAN single point with density of states (10 atoms, 324 k-points, 1,792-point k-mesh for the density of states): 34 s on 16 vCPUs (AMD EPYC)."]}}